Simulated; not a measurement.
{"material": "Pbcn W₂C(010) on Pna2₁ BeSiN₂(010)", "family": "metals on semiconductors and insulators", "design": {"substrate": "BeSiN2", "film": "W2C", "fit": 1}, "method": "One abrupt interface between two stoichiometric slabs in vacuum, at 0 K, with the film strained to the substrate. Indices are on the axes of each space group's standard setting. Each crystal was relaxed beforehand in r²SCAN+rVV10 in VASP. The learned potential PET-MAD ranked its faces and endings, and with D3 chose the arrangement, and but for magnetic metals and some other magnets set the film's thinning and inner displacements and each slab's far face, which DFT holds as they are. r²SCAN+rVV10 in our DFT code (PAW, 480 eV, dipole correction) relaxed up to 6 Å on each side of the interface, and the same atoms of each slab alone, for up to three pairs of endings. The values are those of the pair with the highest work of separation less the cost of its two cuts, which is the potential's less what the bare slabs gain in DFT. Band edges are those of the unstrained bulk crystals in HSE06, plus any spin–orbit shift from r²SCAN in VASP, lined up by the atoms' potentials in each slab's middle, and followed to the interface along any field there.", "check_against_measurements": {"summary": "The barriers were compared with published measurements on 249 pairs, whatever face was measured and with a pair's two barriers related by its measured gap, and were 0.45 eV off for electrons and 0.53 for holes (root mean square), with the largest misses on wide gaps. Their differences between two substrates under one metal beat predicting none, though for electrons only narrowly without the gaps of over 5 eV, but those between two metals on one substrate didn't: they were 0.44 eV off against 0.38, though 70% of those measured at 0.2 eV or more had the right sign. The works were compared with those of 62 pairs, mostly from liquid drops on ceramics or glass and then raised by 28% (the median by which the solid metals' calculated surface energies exceed their liquids' measured surface tensions), and were 0.76 J/m² too high on average, most of all on nitrides, SiC and diamond, and their differences were worse than predicting none (1.04 against 0.54 J/m²). The dipole is unchecked. Where two metals' barriers were calculated to differ by 0.65 eV or more, the measured difference was typically a third of that, so a ranking of metals is the calculation's, and may not hold in real contacts. The 25 electron barriers that were calculated at 0.6 eV or less, with 1.5 eV or more for holes, were 0.5 eV too low on average. About a fifth of the library was added after this comparison: most of its magnets, ordered alloys and semimetals, every crystal of over 24 atoms, and those with Pr, Nd or a noble gas. Eleven electron barriers with those metals, seven of them Cr's, were then 0.77 eV off, or 0.43 without Cr on BN, which was 2.2 eV too low. Three more were stopped unfinished.", "properties": {"electron barrier": {"bar": "missed, with an error in a change of substrate of 0.63 eV, against a bar of 0.40 and 1.31 for predicting no change", "least_change_taken_as_resolved": "0.65 eV"}, "hole barrier": {"bar": "missed, with an error in a change of substrate of 0.80 eV, against a bar of 0.40 and 1.71 for predicting no change", "least_change_taken_as_resolved": "0.8 eV"}}, "failed": {"a barrier's change between two metals on one substrate": "an error of 0.44 eV, against a bar of 0.40 and 0.38 for predicting no change", "work of separation": "an error in a change of 1.04 J/m², against a bar of 0.45 and 0.54 for predicting no change"}}, "known_limit": "Against measurements of liquid metals on crystals with a gap, this method's works of separation did worse than predicting no change. They are those of ideal, clean faces, and can be many times the measured ones, above all on diamond, SiC and nitrides.", "warnings": ["Nothing tests how far the two crystals would react in time, or whether this interface could be grown. Other faces, endings or oxygen contents can give very different values."], "substrate": {"formula": "BeSiN2", "space_group": "Pna2_1", "lattice_lengths_A": [4.969, 5.739, 4.672], "face": "(010)", "cells_in_the_ending": 1, "outer_planes_before_relaxing": "BeSiN₂, BeSiN₂ at 1.5 Å, BeSiN₂ at 2.9 Å", "on_the_relaxed_bare_face": "each element's outermost atom lies at a depth of 0.0 Å for N, 0.2 Å for Be and 0.2 Å for Si", "hse06_gap_eV": 6.5, "r2scan_rvv10_gap_without_spin_orbit_coupling_eV": 5.76, "spin_orbit_coupling_included": false, "bare_ionisation_energy_eV": 7.73, "bare_electron_affinity_eV": 1.23}, "film": {"formula": "W2C", "space_group": "Pbcn", "lattice_lengths_A": [4.705, 6.063, 5.194], "face": "(010)", "cells_in_the_ending": 1, "outer_planes_before_relaxing": "W₂C, W₂C at 1.6 Å", "on_the_relaxed_bare_face": "each element's outermost atom lies at a depth of 0.0 Å for C and 0.3 Å for W", "note": "The lattice lengths are the unstrained crystal's, and the bare levels the strained film's.", "bare_work_function_eV": 4.78}, "fit": "1 cell of W₂C(010) on 1 of BeSiN₂(010), with [100] along [001], in 23.2 Å² and 72 atoms; the film is strained by −0.7% and −4.3% in the plane and +2.4% along its normal", "values": {"electron_barrier_eV": 2.97, "hole_barrier_eV": 3.53, "work_of_separation_J_per_m2": 4.01, "shortest_distance_across_A": 1.86, "interface_dipole_eV": 0.57}, "standard_errors": {}, "definitions": {"electron_barrier_eV": "The substrate's conduction edge less the Fermi level.", "hole_barrier_eV": "The Fermi level less the substrate's valence edge.", "work_of_separation_J_per_m2": "The energy to part the interface into two relaxed slabs, with the film still strained.", "shortest_distance_across_A": "The shortest distance between an atom of the substrate and one of the film.", "interface_dipole_eV": "How far joining raises the film's levels against the substrate's, from where a common vacuum level puts them."}, "search": ["the learned potential PET-MAD, with D3's dispersion, relaxed 64 placings of 4 pairs of endings, and has a work of separation of 4.16 J/m² for this one", "BeSiN₂ ends, before relaxing and in one cell of its face, in BeSiN₂, BeSiN₂ at 1.5 Å, BeSiN₂ at 2.9 Å", "W₂C ends, before relaxing and in one cell of its face, in W₂C, W₂C at 1.6 Å"], "other_endings": ["in the same DFT with BeSiN₂ ending in another arrangement of the same planes, which ranks 0.25 J/m² behind: electron barrier 3.21 eV, hole barrier 3.29 eV, dipole +0.42 eV and work of separation 3.80 J/m², with a bare ionisation energy of 7.65 eV for BeSiN₂ and C–Be nearest across (its joined cell's furthest atom, of W, moved 0.19 Å)", "in the same DFT with W₂C ending in W₂C, W₂C at 1.5 Å, which ranks 0.43 J/m² behind: electron barrier 2.99 eV, hole barrier 3.51 eV, dipole +0.31 eV and work of separation 3.63 J/m², with a bare work function of 4.54 eV for W₂C and C–Si nearest across (its joined cell's furthest atom, of Be, moved 0.21 Å)"], "bonding": "shortest distance across 1.86 Å (C–Si, the film's atom first); contacts within 1.17 times their covalent radii and 0.7 Å of both atoms' shortest: C–Si 4.3 per nm² at 1.86 Å, W–N 12.9 per nm² at 2.18–2.31 Å, W–Be 4.3 per nm² at 2.30 Å", "structure": {"cell_A": [[4.672, 0.0, 0.0], [0.0, 4.969, 0.0], [0.0, 0.0, 43.2]], "symbols": "N Be Si N N Si Be N N Be Si N N Si Be N N Be Si N N Si Be N N Be Si N N Si Be N N Be Si N N Si Be N N Be Si N N Si Be N C W W W W C C W W W W C C W W W W C C W W W W C", "substrate_atoms": 48, "positions_from_the_learned_potential_A": [[2.99, 2.1, 7.35], [4.55, 1.94, 7.56], [2.26, 0.67, 7.6], [0.62, 0.46, 7.41], [2.94, 4.57, 8.74], [0.01, 4.54, 8.75], [2.35, 2.93, 8.7], [0.57, 2.9, 8.79], [0.56, 0.41, 10.2], [2.33, 0.41, 10.26], [0.0, 2.06, 10.23], [2.93, 2.09, 10.24], [0.59, 2.88, 11.63], [2.34, 2.91, 11.65], [0.0, 4.56, 11.65], [2.9, 4.55, 11.67], [2.9, 2.06, 13.06], [0.0, 2.07, 13.08], [2.34, 0.42, 13.08], [0.59, 0.39, 13.1], [2.93, 4.58, 14.5], [0.0, 4.55, 14.52], [2.34, 2.89, 14.52], [0.56, 2.91, 14.54], [0.56, 0.42, 15.93], [2.34, 0.41, 15.95], [0.0, 2.06, 15.95], [2.93, 2.09, 15.97], [0.59, 2.88, 17.37], [2.34, 2.91, 17.39], [0.0, 4.56, 17.39], [2.9, 4.55, 17.4], [2.9, 2.06, 18.81], [4.67, 2.08, 18.8], [2.34, 0.43, 18.81], [0.59, 0.4, 18.82], [2.93, 4.58, 20.24], [0.0, 4.55, 20.2], [2.33, 2.89, 20.24], [0.56, 2.91, 20.26], [0.59, 0.46, 21.61], [2.36, 0.42, 21.68], [4.65, 2.08, 21.66], [2.91, 2.06, 21.72], [0.59, 2.95, 23.03], [2.31, 2.85, 23.15], [0.0, 4.55, 22.85], [2.96, 4.47, 23.23], [3.07, 4.49, 35.85], [2.05, 2.84, 35.55], [4.1, 1.17, 35.55], [1.95, 0.34, 34.14], [4.21, 3.67, 34.14], [0.74, 2.0, 34.14], [0.74, 4.48, 32.62], [4.21, 1.18, 32.59], [1.94, 2.82, 32.59], [4.28, 3.67, 31.05], [1.87, 0.33, 31.05], [3.08, 2.0, 31.02], [3.08, 4.49, 29.53], [1.88, 2.82, 29.49], [4.28, 1.19, 29.48], [1.93, 0.34, 27.97], [4.23, 3.68, 27.96], [0.72, 2.0, 27.92], [0.73, 4.51, 26.44], [4.21, 1.24, 26.3], [1.95, 2.82, 26.44], [4.26, 3.66, 24.94], [2.02, 0.31, 24.99], [2.97, 2.05, 24.68]], "relaxed_positions_A": [[2.99, 2.1, 7.35], [4.55, 1.94, 7.56], [2.26, 0.67, 7.6], [0.62, 0.46, 7.41], [2.94, 4.57, 8.74], [0.01, 4.54, 8.75], [2.35, 2.93, 8.7], [0.57, 2.9, 8.79], [0.56, 0.41, 10.2], [2.33, 0.41, 10.26], [0.0, 2.06, 10.23], [2.93, 2.09, 10.24], [0.59, 2.88, 11.63], [2.34, 2.91, 11.65], [0.0, 4.56, 11.65], [2.9, 4.55, 11.67], [2.9, 2.06, 13.06], [0.0, 2.07, 13.08], [2.34, 0.42, 13.08], [0.59, 0.39, 13.1], [2.93, 4.58, 14.5], [0.0, 4.55, 14.52], [2.34, 2.89, 14.52], [0.56, 2.91, 14.54], [0.56, 0.42, 15.93], [2.34, 0.41, 15.95], [0.0, 2.06, 15.95], [2.93, 2.09, 15.97], [0.59, 2.88, 17.37], [2.34, 2.91, 17.39], [0.0, 4.56, 17.39], [2.9, 4.55, 17.4], [2.9, 2.06, 18.81], [4.67, 2.08, 18.81], [2.34, 0.42, 18.82], [0.59, 0.4, 18.82], [2.93, 4.57, 20.25], [0.01, 4.55, 20.23], [2.33, 2.89, 20.27], [0.56, 2.91, 20.26], [0.59, 0.46, 21.62], [2.37, 0.41, 21.73], [4.65, 2.08, 21.69], [2.91, 2.06, 21.72], [0.58, 2.95, 23.04], [2.3, 2.86, 23.18], [0.05, 4.59, 22.91], [2.96, 4.48, 23.23], [3.05, 4.52, 35.88], [2.03, 2.87, 35.58], [4.08, 1.21, 35.58], [1.92, 0.37, 34.17], [4.19, 3.7, 34.17], [0.72, 2.04, 34.17], [0.72, 4.52, 32.65], [4.19, 1.22, 32.62], [1.92, 2.85, 32.62], [4.26, 3.71, 31.08], [1.85, 0.37, 31.08], [3.06, 2.04, 31.05], [3.05, 4.53, 29.55], [1.87, 2.87, 29.53], [4.26, 1.21, 29.55], [1.92, 0.4, 27.96], [4.19, 3.71, 27.96], [0.69, 2.04, 27.97], [0.71, 4.54, 26.46], [4.19, 1.25, 26.35], [1.93, 2.87, 26.49], [4.25, 3.67, 24.96], [2.01, 0.31, 25.02], [2.94, 2.06, 24.73]], "largest_force_eV_per_A": 0.066}, "run_times": ["structure search with the learned potential PET-MAD and D3 (72 atoms): 321 s on 16 vCPUs (AMD EPYC).", "r²SCAN+rVV10 potentials and edges of a bulk crystal in our DFT code (16 atoms): 6 s on 16 vCPUs (AMD EPYC).", "HSE06 band edges of a bulk crystal in our DFT code (16 atoms): 7 s on 16 vCPUs (AMD EPYC).", "r²SCAN+rVV10 relaxation of a slab in our DFT code, 7 runs (24 to 72 atoms): 20 to 148 s each on 16 vCPUs (AMD EPYC).", "r²SCAN+rVV10 single point of a slab in our DFT code, 7 runs (24 to 72 atoms): 26 to 169 s each on 16 vCPUs (AMD EPYC)."]}